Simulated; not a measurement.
{"material": "I4₁/amd GdVO₄(110) on P6₃mc GaN(10-10)", "family": "junctions of semiconductors and insulators", "design": {"substrate": "GaN", "film": "GdVO4", "fit": 1}, "method": "One abrupt interface between two stoichiometric slabs in vacuum, at 0 K, with the film strained to the substrate. Indices are on the axes of each space group's standard setting. Each crystal was relaxed beforehand in r²SCAN+rVV10 in VASP. The learned potential PET-MAD ranked its faces and endings, and with D3 chose the arrangement, and but for magnetic metals and some other magnets set the film's thinning and inner displacements and each slab's far face, which DFT holds as they are. r²SCAN+rVV10 in our DFT code (PAW, 480 eV, dipole correction) relaxed up to 6 Å on each side of the interface, and the same atoms of each slab alone, for up to three pairs of endings. The values are those of the pair with the highest work of separation less the cost of its two cuts, which is the potential's less what the bare slabs gain in DFT. Band edges are those of the unstrained bulk crystals in HSE06, plus any spin–orbit shift from r²SCAN in VASP, lined up by the atoms' potentials in each slab's middle, and followed to the interface along any field there.", "check_against_measurements": {"summary": "The valence offsets were compared with published measurements on 103 pairs, whatever face was measured, and the conduction offsets on 40, many of them derived from measured gaps. They were 0.91 and 0.93 eV off (root mean square). Half of the valence offsets were within 0.38 eV, but 19 missed by over 1 eV, and the worst by 3.9 eV. Sorted afterwards, those with a face that is said to be made neutral by a partly filled plane, or with a warning of a field, did no better than predicting no change, and those with a gap of over 6 eV were about 1.2 eV off. The work and the dipole are unchecked. About a fifth of the library was added after this comparison: most of its magnets, ordered alloys and semimetals, every crystal of over 24 atoms, and those with Pr, Nd or a noble gas.", "properties": {"valence offset": {"bar": "missed, with a mean error in a change of 0.92 eV, against a bar of 0.35 and 1.76 for predicting no change", "least_change_taken_as_resolved": "0.95 eV"}, "conduction offset": {"bar": "missed, with a mean error in a change of 0.70 eV, against a bar of 0.35 and 1.42 for predicting no change", "least_change_taken_as_resolved": "0.95 eV"}}}, "known_limit": "Where our DFT code holds a lanthanide's 4f shell in the core, it uses pslibrary's PAW files with an added f projector. That projector was set by agreement with VASP, so a repeat in VASP isn't wholly independent.", "warnings": ["The 4f electrons of Gd are held in the core, as for a trivalent atom, by pslibrary's PAW files with an added f projector that was set by agreement with VASP.", "Nothing tests how far the two crystals would react in time, or whether this interface could be grown. Other faces, endings or oxygen contents can give very different values."], "caution": "Some of these results are doubtful; see the notes after them.", "substrate": {"formula": "GaN", "space_group": "P6_3mc", "lattice_lengths_A": [3.182, 3.182, 5.183], "face": "(10-10)", "cells_in_the_ending": 1, "outer_planes_before_relaxing": "GaN, GaN at 0.9 Å, GaN at 2.8 Å", "on_the_relaxed_bare_face": "each element's outermost atom lies at a depth of 0.0 Å for N and 0.2 Å for Ga", "hse06_gap_eV": 3.2, "r2scan_rvv10_gap_without_spin_orbit_coupling_eV": 2.32, "spin_orbit_coupling_included": true, "bare_ionisation_energy_eV": 6.54, "bare_electron_affinity_eV": 3.34}, "film": {"formula": "GdVO4", "space_group": "I4_1/amd", "lattice_lengths_A": [7.159, 7.159, 6.317], "face": "(110)", "cells_in_the_ending": 1, "outer_planes_before_relaxing": "O₂, GdV at 0.9 Å, O₂ at 1.9 Å, O₂ at 2.5 Å", "on_the_relaxed_bare_face": "each element's outermost atom lies at a depth of 0.0 Å for O, 0.9 Å for V and 1.1 Å for Gd", "note": "The lattice lengths are the unstrained crystal's, and the bare levels the strained film's.", "hse06_gap_eV": 4.46, "r2scan_rvv10_gap_without_spin_orbit_coupling_eV": 3.31, "spin_orbit_coupling_included": true, "bare_ionisation_energy_eV": 8.73, "bare_electron_affinity_eV": 4.27}, "fit": "1 cell of GdVO₄(110) on 2 of GaN(10-10), with [1-11] along [1-21-3], in 33.0 Å² and 104 atoms; the film is strained by +2.4% and +0.8% in the plane and −2.1% along its normal", "values": {"valence_offset_eV": -2.62, "conduction_offset_eV": -1.36, "work_of_separation_J_per_m2": 1.22, "shortest_distance_across_A": 1.89, "interface_dipole_eV": -0.43, "alignment": "staggered (type II), with the lower conduction edge in GdVO₄ and the higher valence edge in GaN"}, "standard_errors": {}, "definitions": {"valence_offset_eV": "The film's valence edge less the substrate's.", "conduction_offset_eV": "The film's conduction edge less the substrate's.", "work_of_separation_J_per_m2": "The energy to part the interface into two relaxed slabs, with the film still strained.", "shortest_distance_across_A": "The shortest distance between an atom of the substrate and one of the film.", "interface_dipole_eV": "How far joining raises the film's levels against the substrate's, from where a common vacuum level puts them."}, "search": ["the learned potential PET-MAD, with D3's dispersion, relaxed 32 placings, and has a work of separation of 1.27 J/m² for this one", "GaN ends, before relaxing and in one cell of its face, in GaN, GaN at 0.9 Å, GaN at 2.8 Å", "GdVO₄ ends, before relaxing and in one cell of its face, in O₂, GdV at 0.9 Å, O₂ at 1.9 Å, O₂ at 2.5 Å", "the potential has no spin, and was given Y in place of Gd"], "other_endings": [], "bonding": "shortest distance across 1.89 Å (O–Ga, the film's atom first); contacts within 1.17 times their covalent radii and 0.7 Å of both atoms' shortest: O–Ga 6.1 per nm² at 1.89–1.90 Å, V–N 3.0 per nm² at 1.94 Å, Gd–N 3.0 per nm² at 2.62 Å", "structure": {"cell_A": [[3.182, 5.183, 0.0], [-3.182, 5.183, 0.0], [0.0, 0.0, 51.84]], "symbols": "Ga N Ga N Ga N Ga N Ga N Ga N Ga N Ga N Ga N Ga N Ga N Ga N Ga N Ga N Ga N Ga N Ga N Ga N Ga N Ga N Ga N Ga N Ga N Ga N Ga N Ga N Ga N Ga N O O Gd V O O O O Gd V O O O O Gd V O O O O Gd V O O O O Gd V O O O O Gd V O O O O Gd V O O O O Gd V O O", "substrate_atoms": 56, "positions_from_the_learned_potential_A": [[-0.0, 10.2, 7.07], [0.0, 8.41, 6.81], [1.59, 2.61, 7.61], [-1.59, 5.84, 7.69], [1.59, 5.16, 9.59], [1.59, 3.22, 9.53], [0.0, 2.61, 10.44], [-0.0, 0.65, 10.45], [-0.0, 10.37, 12.29], [-0.0, 8.41, 12.29], [-1.59, 7.77, 13.21], [-1.59, 5.82, 13.21], [1.59, 5.18, 15.05], [1.59, 3.23, 15.05], [0.0, 2.59, 15.97], [0.0, 0.64, 15.97], [-0.0, 10.37, 17.8], [-0.0, 8.41, 17.8], [-1.59, 7.77, 18.72], [-1.59, 5.82, 18.72], [1.58, 5.19, 20.58], [1.61, 3.23, 20.56], [-0.0, 2.59, 21.44], [-0.0, 0.64, 21.47], [-3.12, 5.2, 23.33], [0.12, 8.42, 23.33], [1.61, 2.7, 24.07], [-1.65, 5.96, 24.28], [-0.0, 5.01, 7.07], [0.0, 3.22, 6.81], [-1.59, 2.61, 7.61], [1.59, 5.84, 7.69], [-1.59, 5.16, 9.59], [-1.59, 3.22, 9.53], [0.0, 7.79, 10.44], [-0.0, 5.83, 10.45], [-0.0, 5.18, 12.29], [-0.0, 3.23, 12.29], [1.59, 7.77, 13.21], [1.59, 5.82, 13.21], [-1.59, 5.18, 15.05], [-1.59, 3.23, 15.05], [0.0, 7.77, 15.97], [0.0, 5.82, 15.97], [-0.0, 5.18, 17.8], [-0.0, 3.23, 17.8], [1.59, 7.77, 18.72], [1.59, 5.82, 18.72], [-1.59, 5.19, 20.56], [-1.59, 3.24, 20.53], [0.03, 7.78, 21.47], [-0.02, 5.83, 21.47], [-0.13, 5.21, 23.35], [-0.03, 3.27, 23.24], [-1.49, 2.47, 24.2], [1.55, 5.71, 24.12], [1.71, 3.35, 45.03], [-2.16, 4.84, 45.03], [-0.22, 4.09, 43.93], [-0.23, 9.27, 44.16], [1.87, 5.12, 43.22], [0.86, 8.24, 43.22], [-0.72, 5.73, 42.53], [0.27, 2.45, 42.53], [1.36, 6.68, 41.67], [-1.82, 6.68, 41.62], [-0.72, 7.6, 40.7], [0.27, 0.58, 40.7], [-1.34, 3.17, 40.12], [0.88, 5.01, 40.12], [-0.23, 9.27, 39.2], [-0.23, 4.09, 39.19], [-1.33, 5.03, 38.27], [0.87, 3.15, 38.27], [2.46, 5.74, 37.64], [0.26, 7.62, 37.64], [-1.82, 6.68, 36.72], [1.36, 6.68, 36.72], [-0.72, 2.43, 35.79], [0.26, 5.75, 35.79], [1.86, 3.16, 35.17], [-2.31, 5.02, 35.16], [-0.23, 4.09, 34.24], [-0.23, 9.27, 34.24], [1.86, 5.03, 33.31], [0.87, 8.33, 33.32], [-0.72, 5.74, 32.68], [0.26, 2.44, 32.68], [1.37, 6.68, 31.76], [-1.82, 6.68, 31.76], [-0.71, 7.59, 30.82], [0.23, 0.58, 30.84], [-1.36, 3.09, 30.18], [0.89, 5.01, 30.22], [-0.22, 9.34, 29.39], [-0.22, 4.04, 29.31], [-1.34, 5.0, 28.49], [0.95, 3.08, 28.46], [2.71, 5.24, 27.43], [0.1, 5.9, 26.59], [-2.03, 6.68, 26.82], [1.56, 5.4, 26.06], [-0.83, 2.02, 25.92], [1.6, 3.56, 25.76]], "relaxed_positions_A": [[-0.0, 10.2, 7.07], [0.0, 8.41, 6.81], [1.59, 2.61, 7.61], [-1.59, 5.84, 7.69], [1.59, 5.16, 9.59], [1.59, 3.22, 9.53], [0.0, 2.61, 10.44], [-0.0, 0.65, 10.45], [0.0, 10.37, 12.29], [0.0, 8.41, 12.29], [-1.59, 7.77, 13.21], [-1.59, 5.82, 13.21], [1.59, 5.18, 15.05], [1.59, 3.23, 15.05], [0.0, 2.59, 15.97], [0.0, 0.64, 15.97], [0.0, 10.37, 17.8], [0.0, 8.41, 17.8], [-1.59, 7.77, 18.72], [-1.59, 5.82, 18.72], [1.58, 5.18, 20.57], [1.61, 3.23, 20.57], [-0.01, 2.59, 21.44], [-0.0, 0.64, 21.47], [-3.12, 5.19, 23.33], [0.12, 8.41, 23.33], [1.61, 2.68, 24.05], [-1.65, 5.95, 24.3], [-0.0, 5.01, 7.07], [0.0, 3.22, 6.81], [-1.59, 2.61, 7.61], [1.59, 5.84, 7.69], [-1.59, 5.16, 9.59], [-1.59, 3.22, 9.53], [0.0, 7.79, 10.44], [-0.0, 5.83, 10.45], [0.0, 5.18, 12.29], [0.0, 3.23, 12.29], [1.59, 7.77, 13.21], [1.59, 5.82, 13.21], [-1.59, 5.18, 15.05], [-1.59, 3.23, 15.05], [0.0, 7.77, 15.97], [0.0, 5.82, 15.97], [0.0, 5.18, 17.8], [0.0, 3.23, 17.8], [1.59, 7.77, 18.72], [1.59, 5.82, 18.72], [-1.59, 5.19, 20.55], [-1.59, 3.24, 20.54], [0.03, 7.77, 21.47], [-0.02, 5.83, 21.48], [-0.13, 5.2, 23.35], [-0.04, 3.26, 23.26], [-1.49, 2.46, 24.22], [1.55, 5.69, 24.13], [1.7, 3.36, 45.11], [-2.18, 4.84, 45.1], [-0.24, 4.1, 44.01], [-0.24, 9.28, 44.24], [1.85, 5.12, 43.3], [0.84, 8.25, 43.29], [-0.74, 5.74, 42.6], [0.25, 2.46, 42.6], [1.35, 6.69, 41.74], [-1.83, 6.69, 41.69], [-0.74, 7.61, 40.77], [0.25, 0.59, 40.78], [-1.35, 3.18, 40.19], [0.87, 5.02, 40.19], [-0.24, 9.28, 39.27], [-0.24, 4.1, 39.27], [-1.34, 5.03, 38.35], [0.86, 3.16, 38.35], [2.45, 5.75, 37.71], [0.25, 7.63, 37.72], [-1.83, 6.69, 36.79], [1.35, 6.69, 36.79], [-0.73, 2.44, 35.86], [0.25, 5.76, 35.86], [1.84, 3.17, 35.24], [-2.33, 5.03, 35.24], [-0.24, 4.1, 34.31], [-0.24, 9.28, 34.31], [1.84, 5.03, 33.39], [0.86, 8.34, 33.39], [-0.73, 5.75, 32.76], [0.25, 2.44, 32.76], [1.35, 6.69, 31.84], [-1.83, 6.69, 31.84], [-0.74, 7.6, 30.9], [0.23, 0.58, 30.92], [-1.37, 3.09, 30.22], [0.88, 4.99, 30.3], [-0.22, 9.36, 29.39], [-0.22, 4.05, 29.37], [-1.32, 5.04, 28.57], [0.92, 3.11, 28.49], [2.69, 5.23, 27.44], [0.06, 5.76, 26.55], [-2.04, 6.66, 26.79], [1.55, 5.35, 26.04], [-0.89, 2.02, 25.96], [1.63, 3.53, 25.75]], "largest_force_eV_per_A": 0.034}, "notes_on_the_results": {"warnings": ["The joined cell has rearranged, moving an atom of O in GdVO₄ by 2.6 Å, and another search could end elsewhere."]}, "run_times": ["structure search with the learned potential PET-MAD and D3 (104 atoms): 160 s on 16 vCPUs (Intel Xeon).", "r²SCAN+rVV10 potentials and edges of a bulk crystal in our DFT code (4 atoms): 6 s on 16 vCPUs (Intel Xeon).", "HSE06 band edges of a bulk crystal in our DFT code (4 atoms): 9 s on 16 vCPUs (Intel Xeon).", "r²SCAN+rVV10 potentials and edges of a bulk crystal in our DFT code (12 atoms): 6 s on 16 vCPUs (AMD EPYC).", "HSE06 band edges of a bulk crystal in our DFT code (12 atoms): 31 s on 16 vCPUs (AMD EPYC).", "r²SCAN+rVV10 relaxation of a slab in our DFT code, 3 runs (48 to 104 atoms): 268 to 4,333 s each on 16 vCPUs (Intel Xeon).", "r²SCAN+rVV10 single point of a slab in our DFT code, 2 runs (48 to 104 atoms): 100 to 654 s each on 16 vCPUs (Intel Xeon).", "r²SCAN+rVV10 relaxation of a slab in our DFT code (56 atoms): 37 s on 16 vCPUs (AMD EPYC).", "r²SCAN+rVV10 single point of a slab in our DFT code (56 atoms): 24 s on 16 vCPUs (AMD EPYC)."]}